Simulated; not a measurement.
{"material": "Pm-3m Pd₃Sn(100) on I4/mmm SnF₄(001)", "family": "metals on semiconductors and insulators", "design": {"substrate": "SnF4", "film": "Pd3Sn", "fit": 1}, "method": "One abrupt interface between two stoichiometric slabs in vacuum, at 0 K, with the film strained to the substrate. Indices are on the axes of each space group's standard setting. Each crystal was relaxed beforehand in r²SCAN+rVV10 in VASP. The learned potential PET-MAD ranked its faces and endings, and with D3 chose the arrangement, and but for magnetic metals and some other magnets set the film's thinning and inner displacements and each slab's far face, which DFT holds as they are. r²SCAN+rVV10 in our DFT code (PAW, 480 eV, dipole correction) relaxed up to 6 Å on each side of the interface, and the same atoms of each slab alone, for up to three pairs of endings. The values are those of the pair with the highest work of separation less the cost of its two cuts, which is the potential's less what the bare slabs gain in DFT. Band edges are those of the unstrained bulk crystals in HSE06, plus any spin–orbit shift from r²SCAN in VASP, lined up by the atoms' potentials in each slab's middle, and followed to the interface along any field there.", "check_against_measurements": {"summary": "The barriers were compared with published measurements on 249 pairs, whatever face was measured and with a pair's two barriers related by its measured gap, and were 0.45 eV off for electrons and 0.53 for holes (root mean square), with the largest misses on wide gaps. Their differences between two substrates under one metal beat predicting none, though for electrons only narrowly without the gaps of over 5 eV, but those between two metals on one substrate didn't: they were 0.44 eV off against 0.38, though 70% of those measured at 0.2 eV or more had the right sign. The works were compared with those of 62 pairs, mostly from liquid drops on ceramics or glass and then raised by 28% (the median by which the solid metals' calculated surface energies exceed their liquids' measured surface tensions), and were 0.76 J/m² too high on average, most of all on nitrides, SiC and diamond, and their differences were worse than predicting none (1.04 against 0.54 J/m²). The dipole is unchecked. Where two metals' barriers were calculated to differ by 0.65 eV or more, the measured difference was typically a third of that, so a ranking of metals is the calculation's, and may not hold in real contacts. The 25 electron barriers that were calculated at 0.6 eV or less, with 1.5 eV or more for holes, were 0.5 eV too low on average. About a fifth of the library was added after this comparison: most of its magnets, ordered alloys and semimetals, every crystal of over 24 atoms, and those with Pr, Nd or a noble gas. Eleven electron barriers with those metals, seven of them Cr's, were then 0.77 eV off, or 0.43 without Cr on BN, which was 2.2 eV too low. Three more were stopped unfinished.", "properties": {"electron barrier": {"bar": "missed, with an error in a change of substrate of 0.63 eV, against a bar of 0.40 and 1.31 for predicting no change", "least_change_taken_as_resolved": "0.65 eV"}, "hole barrier": {"bar": "missed, with an error in a change of substrate of 0.80 eV, against a bar of 0.40 and 1.71 for predicting no change", "least_change_taken_as_resolved": "0.8 eV"}}, "failed": {"a barrier's change between two metals on one substrate": "an error of 0.44 eV, against a bar of 0.40 and 0.38 for predicting no change", "work of separation": "an error in a change of 1.04 J/m², against a bar of 0.45 and 0.54 for predicting no change"}}, "known_limit": "Against measurements of liquid metals on crystals with a gap, this method's works of separation did worse than predicting no change. They are those of ideal, clean faces, and can be many times the measured ones, above all on diamond, SiC and nitrides. Our DFT code often warns that a k-mesh, which is shifted off Γ, lacks the crystal's symmetry. For 107 bulk crystals with that warning, the HSE06 gaps were within 0.1 eV of VASP's. Its effect on the slabs is untested.", "warnings": ["Nothing tests how far the two crystals would react in time, or whether this interface could be grown. Other faces, endings or oxygen contents can give very different values."], "caution": "Some of these results are doubtful; see the notes after them.", "substrate": {"formula": "SnF4", "space_group": "I4/mmm", "lattice_lengths_A": [4.065, 4.065, 7.606], "face": "(001)", "cells_in_the_ending": 1, "outer_planes_before_relaxing": "F, SnF₂ at 1.9 Å", "on_the_relaxed_bare_face": "each element's outermost atom lies at a depth of 0.0 Å for F and 1.9 Å for Sn", "hse06_gap_eV": 5.54, "r2scan_rvv10_gap_without_spin_orbit_coupling_eV": 4.07, "spin_orbit_coupling_included": true, "bare_ionisation_energy_eV": 12.5, "bare_electron_affinity_eV": 6.96}, "film": {"formula": "Pd3Sn", "space_group": "Pm-3m", "lattice_lengths_A": [3.993, 3.993, 3.993], "face": "(100)", "cells_in_the_ending": 1, "outer_planes_before_relaxing": "PdSn, Pd₂ at 2.0 Å", "on_the_relaxed_bare_face": "each element's outermost atom lies at a depth of 0.0 Å for Pd and 0.1 Å for Sn", "note": "The lattice lengths are the unstrained crystal's, and the bare levels the strained film's.", "bare_work_function_eV": 4.15}, "fit": "1 cell of Pd₃Sn(100) on 1 of SnF₄(001), with [001] along [100], in 16.5 Å² and 37 atoms; the film is strained by +1.8% and +1.8% in the plane and −2.0% along its normal", "values": {"electron_barrier_eV": -0.0, "hole_barrier_eV": 5.54, "work_of_separation_J_per_m2": 0.6, "shortest_distance_across_A": 2.36, "interface_dipole_eV": -2.8}, "standard_errors": {"electron_barrier_eV": 0.2, "hole_barrier_eV": 0.2, "interface_dipole_eV": 0.2}, "definitions": {"electron_barrier_eV": "The substrate's conduction edge less the Fermi level.", "hole_barrier_eV": "The Fermi level less the substrate's valence edge.", "work_of_separation_J_per_m2": "The energy to part the interface into two relaxed slabs, with the film still strained.", "shortest_distance_across_A": "The shortest distance between an atom of the substrate and one of the film.", "interface_dipole_eV": "How far joining raises the film's levels against the substrate's, from where a common vacuum level puts them.", "standard_errors": "Rough allowances for tied endings, a field in a slab, charge in r²SCAN's bands or a semimetal's gap on the k-mesh. They aren't statistical, and leave out the method's own error."}, "search": ["the learned potential PET-MAD, with D3's dispersion, relaxed 32 placings of 2 pairs of endings, and has a work of separation of 0.68 J/m² for this one", "SnF₄ ends, before relaxing and in one cell of its face, in F, SnF₂ at 1.9 Å", "Pd₃Sn ends, before relaxing and in one cell of its face, in PdSn, Pd₂ at 2.0 Å"], "other_endings": ["in the same DFT with Pd₃Sn ending in Pd₂, PdSn at 2.0 Å, which ranks 0.07 J/m² behind: electron barrier 0.02 eV, hole barrier 5.52 eV, dipole −1.94 eV and work of separation 0.53 J/m², with a bare work function of 5.04 eV for Pd₃Sn and Pd–F nearest across (its joined cell's furthest atom, of Pd, moved 0.14 Å; less sure, for charge in r²SCAN's own bands)"], "bonding": "shortest distance across 2.36 Å (Pd–F, the film's atom first); contacts within 1.17 times their covalent radii and 0.7 Å of both atoms' shortest: none", "structure": {"cell_A": [[4.065, 0.0, 0.0], [0.0, 4.065, 0.0], [0.0, 0.0, 44.8]], "symbols": "F Sn F F F F Sn F F F F Sn F F F F Sn F F F F Sn F F F Pd Pd Pd Sn Pd Pd Pd Sn Pd Pd Pd Sn", "substrate_atoms": 25, "positions_from_the_learned_potential_A": [[4.05, 0.0, 6.85], [4.06, 4.06, 8.72], [4.06, 2.03, 8.71], [2.03, 4.06, 8.71], [4.06, 0.0, 10.61], [2.03, 2.03, 10.75], [2.03, 2.03, 12.64], [2.03, 0.0, 12.64], [0.0, 2.03, 12.64], [2.03, 2.03, 14.54], [0.0, 0.0, 14.54], [0.0, 0.0, 16.44], [0.0, 2.03, 16.44], [2.03, 0.0, 16.44], [4.06, 4.06, 18.34], [2.03, 2.03, 18.34], [2.03, 2.03, 20.25], [2.03, 0.0, 20.25], [0.0, 2.03, 20.25], [2.02, 2.04, 22.16], [0.0, 0.01, 22.16], [0.01, 4.06, 24.04], [0.03, 2.03, 24.2], [2.05, 4.06, 24.15], [0.03, 0.05, 25.98], [0.01, 1.96, 37.95], [2.04, 3.99, 37.95], [0.01, 3.99, 36.08], [2.04, 1.96, 36.17], [0.0, 1.96, 34.17], [2.04, 3.99, 34.17], [0.0, 3.99, 32.22], [2.04, 1.96, 32.28], [0.01, 1.96, 30.29], [2.04, 4.0, 30.29], [0.01, 3.98, 28.33], [2.04, 1.97, 28.42]], "relaxed_positions_A": [[4.05, 0.0, 6.85], [4.06, 4.06, 8.72], [4.06, 2.03, 8.71], [2.03, 4.06, 8.71], [4.06, 0.0, 10.61], [2.03, 2.03, 10.75], [2.03, 2.03, 12.64], [2.03, 0.0, 12.64], [0.0, 2.03, 12.64], [2.03, 2.03, 14.54], [0.0, 0.0, 14.54], [0.0, 0.0, 16.44], [0.0, 2.03, 16.44], [2.03, 0.0, 16.44], [4.06, 4.06, 18.34], [2.03, 2.03, 18.34], [2.03, 2.03, 20.25], [2.03, 0.0, 20.25], [0.0, 2.03, 20.25], [2.03, 2.03, 22.15], [0.0, 0.0, 22.12], [0.01, 4.07, 24.02], [0.01, 2.03, 24.17], [2.04, 4.07, 24.17], [0.01, 0.01, 25.96], [0.0, 1.96, 37.93], [2.04, 3.99, 37.93], [0.01, 3.99, 36.06], [2.04, 1.96, 36.14], [0.0, 1.96, 34.15], [2.04, 3.99, 34.15], [0.01, 3.99, 32.18], [2.04, 1.96, 32.27], [0.0, 1.96, 30.27], [2.04, 4.0, 30.27], [0.0, 3.99, 28.32], [2.04, 1.97, 28.42]], "largest_force_eV_per_A": 0.008}, "notes_on_the_results": {"warnings": ["The Fermi level has reached r²SCAN's own conduction band, whose carriers hold it back, so the barriers are less sure. The edges are read just behind the relaxed atoms.", "A negative barrier's size isn't reliable, since the edges were corrected after the charge had settled, and the k-mesh misses the band's extremum. It means that there is little or no barrier, and that the other is about the gap."]}, "run_times": ["structure search with the learned potential PET-MAD and D3 (37 atoms): 158 s on 16 vCPUs (AMD EPYC).", "r²SCAN+rVV10 potentials and edges of a bulk crystal in our DFT code (5 atoms): 5 s on 16 vCPUs (AMD EPYC).", "HSE06 band edges of a bulk crystal in our DFT code (5 atoms): 6 s on 16 vCPUs (AMD EPYC).", "r²SCAN+rVV10 relaxation of a slab in our DFT code, 5 runs (12 to 37 atoms): 21 to 193 s each on 16 vCPUs (Intel Xeon).", "r²SCAN+rVV10 single point of a slab in our DFT code, 5 runs (12 to 37 atoms): 14 to 96 s each on 16 vCPUs (Intel Xeon)."]}